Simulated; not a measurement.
{"formula": "FrRbTe", "space_group": "Pnma", "property": "orbital make-up of the electronic states", "method": {"name": "r²SCAN+rVV10, with Löwdin's projections of the states", "program": "our DFT code", "known_error": "In our tests on 61 crystals, our DFT code and VASP agreed within 0.05 eV on a centre and 1 point on a share nine times in ten, but another choice of orbitals often changes a share by 10 to 60% of itself, and typically moves a centre by 0.1 eV, or by 0.3 for an early metal's d and 0.7 for a metal's p."}, "notes": ["Our DFT code projects the states on free atoms' orbitals, made orthogonal by Löwdin's method, and our own script averages over energy, so counts and shares are approximate.", "A shell's centre is the mean energy of the middle 80% of its filled states, over all its element's atoms, and its marks are the means around their 10% and 90% points. Its count includes its share of the bonds, so a formally empty shell has one too.", "Energies are from the valence-band top, and states are counted down to −17 eV. A shell may have gaps between its marks, so its centre is a mean and needn't be a level. Weight in a distant band can pull a mark far out, and the centre too.", "The shares of the highest filled and the lowest empty state are means over any states that are degenerate with them. Those within 0.3 eV can differ, since a flatter band nearby can outweigh that state.", "These states are calculated without spin–orbit coupling, which would split Rb 4p and Te 5p.", "The remaining notes are on the crystal's structure and ground state.", "Nearly all the compounds of Fr from which the hull is built are copies of like elements' compounds, so a missing competing phase is likelier than usual.", "The gap in r²SCAN+rVV10 is typically 20 to 30% too narrow, by our tests.", "With spin–orbit coupling a gap in r²SCAN+rVV10 is usually too narrow, so it needn't be nearer the real one than the gap without."], "caution": "Some of these results are doubtful; see the notes after them.", "structure": {"cell": {"a": 9.287, "b": 5.838, "c": 10.78}, "sites": [["Fr", "4c", 0.0183, 0.25, 0.1911], ["Rb", "4c", 0.1553, 0.25, 0.5775], ["Te", "4c", 0.2646, 0.25, 0.8968]], "relaxed_in": "r²SCAN+rVV10", "starting_structure": "a guess, made by putting other elements into another crystal's structure, with its cell estimated from like compounds, by learned potentials and a fit to DFT's volumes"}, "values": {"filled_shells": {"Rb 4p": {"electrons_per_atom": 6.0, "centre_eV": -11.02, "lower_mark_eV": -11.1, "upper_mark_eV": -10.9}, "Te 5s": {"electrons_per_atom": 1.8, "centre_eV": -8.88, "lower_mark_eV": -9.3, "upper_mark_eV": -8.0}, "Te 5p": {"electrons_per_atom": 5.3, "centre_eV": -0.35, "lower_mark_eV": -0.8, "upper_mark_eV": -0.1}}, "shares_within_0.3_eV_of_the_valence_band_top_percent": {"Te 5p": 94, "the rest": 6}, "shares_within_0.3_eV_of_the_conduction_band_bottom_percent": {"Te 5s": 19, "Te 5p": 5, "the rest": 76}, "shares_of_the_highest_filled_state_percent": {"Te 5p": 96, "the rest": 4}, "shares_of_the_lowest_empty_state_percent": {"Te 5s": 21, "the rest": 79}}, "ground_state": {"method": "r²SCAN+rVV10", "program": "our DFT code", "energy_above_hull_meV_per_atom": 0, "magnetic_order": "none"}, "notes_on_the_results": {"notes": ["The highest energy at which Rb 4p holds most of the states is −10.94 eV, and the next band begins 1.90 eV above that.", "The rest of the states lies in shells that aren't named, such as most elements' outer s, or in no orbital, as between the atoms. At the conduction-band bottom it is so large that the named shells are a poor description. Most metals' empty p shells aren't projected on, so their neighbours' counts and shares take in part of that weight."]}, "run_times": {"this_property": ["Our DFT code, r²SCAN+rVV10 single point with density of states (12 atoms, 45 k-points, 360-point k-mesh for the density of states): 51 s on 16 vCPUs (Intel Xeon)."]}}